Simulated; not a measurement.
{"formula": "Sr5Au4Sn", "space_group": "P4/mmm", "property": "plasma frequency and Fermi velocity", "method": {"name": "r²SCAN", "program": "The DFT code and BoltzTraP2 26.3.1", "known_error": "In our tests on 28 metals, its plasma frequencies missed the measured ones by 13% in the median and were mostly too high, most of all in the magnets Fe and FeSn, at 1.7 and 2.6 times the measured."}, "notes": ["BoltzTraP2 interpolated the bands from 8575 irreducible k-points. The sums over the Fermi surface are at 300 K, without spin–orbit coupling. The plasma frequency is Drude's, unscreened. All electrons are taken to have one mean free path λ, which isn't calculated. Correlations that make electrons heavier are left out."], "caution": "The crystal's structure or ground state is in some doubt; see the notes after the results.", "structure": {"cell": {"a": 3.817, "c": 19.637}, "sites": [["Sr", "1a", 0, 0, 0], ["Sr", "2g", 0, 0, 0.1934], ["Sr", "2g", 0, 0, 0.3877], ["Au", "2h", 0.5, 0.5, 0.0957], ["Au", "2h", 0.5, 0.5, 0.2887], ["Sn", "1d", 0.5, 0.5, 0.5]], "relaxed_in": "r²SCAN", "starting_structure": "a guess, made by putting other elements into a known structure and scaling its cell"}, "values": {"plasma_frequency_eV": 4.6, "rms_fermi_velocity_1e5_m_per_s": 6.26, "resistivity_times_mean_free_path_1e-16_ohm_m2": 16.0, "lowest_plasma_frequency_eV": 3.2, "highest_plasma_frequency_eV": 5.16, "resistivity_times_mean_free_path_along_best_axis_1e-16_ohm_m2": 12.6, "resistivity_times_mean_free_path_along_worst_axis_1e-16_ohm_m2": 35.7}, "ground_state": {"method": "r²SCAN", "program": "dft", "energy_above_hull_meV_per_atom": 65, "magnetic_order": "none"}, "notes_on_the_results": {"notes": ["The plasma frequency is 5.16 eV in the ab plane and 3.20 along c, with a root mean square of 4.60. On their own k-mesh, these sums have 0.59 states per eV and atom at the Fermi level.", "The resistivity times λ is 12.6 × 10⁻¹⁶ Ω m² in the ab plane and 35.7 along c, with a harmonic mean of 16.0.", "The remaining notes are on the crystal's structure and ground state.", "The crystal's relaxation moved far from the starting structure."]}, "run_times": {"this_property": ["r²SCAN single point with band energies (10 atoms, 162 k-points, bands at 44 k-points): 21 s on 4 vCPUs (AMD EPYC).", "r²SCAN single point with band energies, 22 runs (10 atoms, 162 k-points): from 12 s (bands at 98 k-points) to 51 s (bands at 1,072 k-points) on 16 vCPUs (AMD EPYC), summing to 12 min.", "BoltzTraP2, band interpolation and Boltzmann transport, 5 runs (10 atoms, 9 bands): from 9 s (44 irreducible k-points) to 24 s (1,273 irreducible k-points) on 4 vCPUs (AMD EPYC), summing to 79 s.", "BoltzTraP2, band interpolation and Boltzmann transport, 2 runs (10 atoms, 9 bands): 71 s (3,250 irreducible k-points) and 5.8 min (8,575 irreducible k-points) on 32 vCPUs (AMD EPYC).", "Together these used 7.1 vCPU-hours."]}}